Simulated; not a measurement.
{"property": "nucleation of a metal on a surface: a small cluster, flat against heaped", "metal": "Cu", "atoms": 5, "substrate": "hydroxylated monoclinic HfO₂(-111), with 2.3 terminal OH and 2.3 bridging OH per nm²", "series": ["Cu clusters on hydroxylated monoclinic HfO₂(-111), with 2.3 terminal OH and 2.3 bridging OH per nm², by the number of atoms", "Clusters of 5 atoms on hydroxylated monoclinic HfO₂(-111), with 2.3 terminal OH and 2.3 bridging OH per nm², by the metal", "Clusters of 5 Cu atoms, by the substrate"], "slab": "The slab was cut from the bulk crystal, with 3 trilayers, of which the lowest is held. Water was split on it, at places that were sought with the learned potential PET-MAD and ranked in r²SCAN+rVV10. Its back has the same ending, which is held too. Its cell has 126 atoms. A terminal OH can lean over to bridge two Hf at almost no change of energy, so an adsorbate can move it. On the like face of ZrO₂ every OH is bridging.", "method": "Plane-wave PAW DFT, with a dipole correction, a 2×2 k-mesh and 0.03 eV of Gaussian smearing, from which the energies are extrapolated to none. r²SCAN+rVV10 (cutoff 570 eV) chose the structures. PBEsol (510 eV) and rev-vdW-DF2 (510 eV) relaxed those again wherever they give a value, with no wider search. All are on r²SCAN+rVV10's lattice. In the DFT code each final energy had a search for lower electronic states with collinear spins, which doesn't try every magnetic order. There is no spin–orbit, zero-point or thermal term, and no vibrations were calculated. The free atom is in each method's lowest state, which needn't be the real atom's.", "search": "The learned potentials PET-MAD-S v1.6.0 and PET-OMat-S v1.0.0 (with D3) and a third one relaxed 550 random, grown and altered starts, some of them as deep as the lone adatom, and any that split or came within 4.3 Å of its periodic image was dropped. r²SCAN+rVV10 at 450 eV on a 1×1 k-mesh shifted off Γ began to relax 31 of their low structures, and went on with 11, of which 2 had the full settings. A potential also chose some of the relaxations' steps, but every structure here ends on DFT's own forces (at most 0.06 eV/Å, or 0.08 in the other relaxed methods). The lone adatom was relaxed from a structure that another search had found.", "definitions": "A cluster is heaped if an atom sits on top of others, or stands over 1.2 Å above one and clearly further from the slab, so an upright one counts. Any other is called flat, and can be tilted, puckered or even three-dimensional. Either may be a saddle. One under which a bond of the slab has parted counts apart, as reacted. Reactions, alloying and defects weren't searched for. But for their difference, the energies are of the lower of flat and heaped, and a positive binding is a gain.", "known_errors": "This method missed our own marks against measurements. In r²SCAN+rVV10, dimers' binding on metals had a median error of 47% (0.09 eV; always guessing the measured median gives 34%), too strong in 6 of 14, with the right sign in 10 of 11 changes over 0.1 eV. Lone atoms' binding, nearly all on metals, had a median error of 26% (0.53 eV; always guessing the measured median gives 15%), too strong in 21 of 26, with the right sign in 48 of 62 changes over 0.1 eV. Whether the flat cluster of six is the lower gave the observed wetting in 50 of 59 pairs, and wrongly said 'wets' in 9 and 'does not wet' in 0, while guessing that metals alone are wetted gets 50. No nitride, silica or passivated face was among these. A search of twice the effort from another seed, on 25 random pairs of this sort, ended over 0.1 eV lower for 8 of 129 structures and as much higher for 1 (by at most 1.2 eV, or 11% of that one's binding against free atoms). It found 6 forms that the first hadn't, and missed 3. With a denser mesh (and a metal one layer thicker) or a wider sheet, the binding per atom of 12 clusters of four against free atoms moved by at most 0.09 eV (2%). Heaped less flat moved by at most 0.11 eV (10% of its mean size), but for one case whose new search missed the lowest heap, by 2.0 eV.", "doubts": ["Some of these results are doubtful; see the notes after them."], "note": "Its flat form's atoms differ in height by 0.9 Å, so that form isn't a level layer.", "energies_eV": {"heaped less flat, for the whole cluster (positive if flat is lower)": {"r²SCAN+rVV10": 0.31, "PBEsol": 0.28, "rev-vdW-DF2": 0.19}, "binding per atom, against lone adatoms": {"r²SCAN+rVV10": 1.14, "PBEsol": 1.23, "rev-vdW-DF2": 1.17}, "binding of the last atom, against a lone adatom": {"r²SCAN+rVV10": 0.86, "PBEsol": 0.99, "rev-vdW-DF2": 0.84}, "energy per atom over the bulk metal": {"r²SCAN+rVV10": 1.45, "PBEsol": 1.49, "rev-vdW-DF2": 1.32}, "binding per atom, against free atoms": {"r²SCAN+rVV10": 2.69, "PBEsol": 2.59, "rev-vdW-DF2": 2.28}, "binding against two clusters, of 3 and 2 atoms": {"r²SCAN+rVV10": 0.97, "PBEsol": 1.16, "rev-vdW-DF2": 0.9}}, "agreement_on_the_sign": {"heaped less flat, for the whole cluster (positive if flat is lower)": "all 3 methods agree", "binding per atom, against lone adatoms": "all 3 methods agree"}, "structures_in_r²SCAN+rVV10": {"surface_cell_ang": [[11.87, 0.0], [-4.94, 11.03]], "flat": {"shape": "planar", "raised_atoms": 0, "distances_between_neighbours_ang": [2.27, 2.35, 2.35, 2.38, 2.41, 2.42, 2.61], "each_atom's_nearest_in_the_slab_ang": ["O 2.06", "H 2.25", "O 2.00", "O 1.95", "O 2.00"], "heights_over_the_clean_slab's_highest_atom_but_H_ang": [0.69, 1.54, 0.76, 0.76, 0.6], "largest_move_of_a_slab_atom_but_H_ang": 1.18, "bader_charge_e": 0.22, "atoms'_Hirshfeld_moments_muB": [-0.1, -0.4, -0.1, -0.1, 0.0], "moment_of_the_cell_muB": -1.0, "highest_filled_and_lowest_empty_level_on_the_mesh_from_the_vacuum_eV": [-3.5, -2.76], "binding_within_the_cluster_lifted_off_and_frozen_eV": 9.06, "binding_of_that_frozen_cluster_to_the_slab_eV": 4.37, "distance_to_its_periodic_image_ang": 8.1, "atoms_from_its_middle_ang": ["Cu -0.65 0.10 -0.18", "Cu 0.85 -1.38 0.67", "Cu 1.51 1.03 -0.11", "Cu -1.27 -2.19 -0.11", "Cu -0.44 2.44 -0.27"], "nearest_slab_atoms_ang": ["O -2.71 -3.37 -0.69", "O 3.37 0.80 -0.80", "O -1.98 3.65 -0.73", "O -0.84 -0.03 -2.23", "H 2.30 -2.51 -0.63", "O 0.02 3.62 -2.29", "H 3.96 0.35 -0.18", "H -3.56 -3.29 -0.25", "H -2.75 3.75 -0.17", "Hf 0.43 1.55 -2.75", "Hf 0.27 -1.87 -2.41", "O -0.65 -3.87 -2.25", "O 2.02 -2.77 -1.53", "H -3.08 1.49 -0.97", "O 1.57 -0.28 -2.70", "H 2.26 3.82 -0.91", "O 2.41 2.14 -2.91", "Hf -2.69 -3.41 -2.78", "Hf -2.06 3.95 -2.82", "O -3.67 0.91 -1.48"]}, "heaped": {"shape": "three-dimensional", "raised_atoms": 1, "distances_between_neighbours_ang": [2.27, 2.33, 2.35, 2.36, 2.36, 2.36, 3.19], "each_atom's_nearest_in_the_slab_ang": ["O 1.97", "O 2.08", "O 1.99, H 2.24", "O 1.98", "H 2.23"], "heights_over_the_clean_slab's_highest_atom_but_H_ang": [0.7, 0.68, 0.73, 0.71, 2.05], "largest_move_of_a_slab_atom_but_H_ang": 0.71, "bader_charge_e": 0.24, "atoms'_Hirshfeld_moments_muB": [0.0, 0.1, 0.1, 0.0, 0.3], "moment_of_the_cell_muB": 1.0, "highest_filled_and_lowest_empty_level_on_the_mesh_from_the_vacuum_eV": [-3.84, -3.13], "binding_within_the_cluster_lifted_off_and_frozen_eV": 8.66, "binding_of_that_frozen_cluster_to_the_slab_eV": 4.45, "distance_to_its_periodic_image_ang": 8.2, "atoms_from_its_middle_ang": ["Cu 2.28 0.81 -0.27", "Cu 0.25 -0.36 -0.29", "Cu -1.20 -2.19 -0.25", "Cu 0.24 2.00 -0.26", "Cu -1.56 -0.27 1.08"], "nearest_slab_atoms_ang": ["O 4.03 0.12 -0.84", "O -1.18 3.26 -0.84", "O -2.01 -3.91 -0.81", "O -0.02 -0.24 -2.35", "H -2.70 0.29 -0.75", "H -1.22 -4.41 -0.55", "H -2.03 3.03 -0.46", "O 0.84 3.41 -2.40", "H 4.80 0.07 -0.26", "Hf 1.24 1.35 -2.83", "O 2.37 -0.52 -2.87", "Hf 1.05 -2.09 -2.57", "O 3.24 1.92 -2.89", "Hf -1.90 -3.63 -2.92", "O 0.15 -4.10 -2.36", "O -3.04 -1.81 -2.78", "O -2.88 0.72 -1.62"]}}, "lone_adatom": {"binding_against_the_free_atom_eV": {"r²SCAN+rVV10": 1.54, "PBEsol": 1.36, "rev-vdW-DF2": 1.11}, "in_r²SCAN+rVV10": {"each_atom's_nearest_in_the_slab_ang": ["O 2.01, O 2.09"], "heights_over_the_clean_slab's_highest_atom_but_H_ang": [0.41], "largest_move_of_a_slab_atom_but_H_ang": 0.27, "bader_charge_e": 0.15, "atoms'_Hirshfeld_moments_muB": [0.5], "moment_of_the_cell_muB": 1.0, "highest_filled_and_lowest_empty_level_on_the_mesh_from_the_vacuum_eV": [-4.3, -2.93]}}, "free_atom's_unpaired_electrons": {"r²SCAN+rVV10": 1.0, "PBEsol": 1.0, "rev-vdW-DF2": 1.0, "HSE06+D3(BJ)": 1.0}, "bulk_metal_cohesive_energy_eV": {"r²SCAN+rVV10": 4.14, "PBEsol": 4.08, "rev-vdW-DF2": 3.6}, "clean_slab_in_r²SCAN+rVV10": {"band_edges_from_the_vacuum_on_a_2x2_mesh_through_Gamma_eV": [-7.01, -2.15]}, "other_runs": "Those of the lone adatom, the clean slab and the other references are in this pair's record of two atoms, and each smaller cluster's in its own.", "notes_on_the_results": {"doubts": ["The lone adatom is only metastable. A separate search found one that stretches or opens a bond of the surface, and is more strongly bound by 0.25 eV in r²SCAN+rVV10 (14% of its binding)."]}, "run_times": ["relaxations with a learned potential, and not DFT, 5 runs (131 atoms): 2 to 26 s each on one shared H100.", "search for a cluster's structures on the learned potential PET-MAD-S v1.6.0 (131 atoms): 869 s on 8 vCPUs (AMD EPYC).", "search for a cluster's structures on the learned potential PET-OMat-S v1.0.0 (131 atoms): 574 s on 8 vCPUs (AMD EPYC).", "r²SCAN+rVV10 points of a first look at a cluster, in the DFT code, 13 runs (131 atoms): 171 to 369 s each on 8 vCPUs (AMD EPYC, Intel Xeon).", "r²SCAN+rVV10 points of a first look at a cluster (first steps chosen on PET-MAD-S v1.6.0, corrected to them), in the DFT code, 4 runs (131 atoms): 263 to 431 s each on 8 vCPUs (AMD EPYC, Intel Xeon).", "r²SCAN+rVV10 points of a first look at a cluster (first steps chosen on PET-OMat-S v1.0.0, corrected to them), in the DFT code, 4 runs (131 atoms): 236 to 719 s each on 8 vCPUs (AMD EPYC, Intel Xeon).", "r²SCAN+rVV10 points that relax a cluster (first steps chosen on PET-OMat-S v1.0.0, corrected to them), in the DFT code, 2 runs (131 atoms): 420 to 765 s each on 8 vCPUs (AMD EPYC).", "r²SCAN+rVV10 points that relax a cluster (first steps chosen on PET-MAD-S v1.6.0, corrected to them), in the DFT code, 2 runs (131 atoms): 555 to 811 s each on 8 vCPUs (AMD EPYC, Intel Xeon).", "r²SCAN+rVV10 points that relax a cluster, in the DFT code, 4 runs (131 atoms): 425 to 614 s each on 8 vCPUs (AMD EPYC, Intel Xeon).", "r²SCAN+rVV10 points that relax a cluster, with the search for lower states (first steps chosen on PET-OMat-S v1.0.0, corrected to them), in the DFT code (131 atoms): 754 s on 16 vCPUs (AMD EPYC).", "r²SCAN+rVV10 points that relax a cluster, with the search for lower states (first steps chosen on PET-MAD-S v1.6.0, corrected to them), in the DFT code (131 atoms): 1,136 s on 16 vCPUs (Intel Xeon).", "search for a cluster's structures at the lone adatom's depth, on the learned potential PET-MAD-S v1.6.0 (131 atoms): 442 s on 16 vCPUs (AMD EPYC).", "search for a cluster's structures at the lone adatom's depth, on the learned potential PET-OMat-S v1.0.0 (131 atoms): 244 s on 16 vCPUs (AMD EPYC).", "r²SCAN+rVV10 points of a first look at a cluster (first steps chosen on PET-MAD-S v1.6.0, corrected to them), in the DFT code, 5 runs (131 atoms): 25 to 35 s each on one H100.", "r²SCAN+rVV10 points of a first look at a cluster (first steps chosen on PET-OMat-S v1.0.0, corrected to them), in the DFT code, 5 runs (131 atoms): 22 to 49 s each on one H100.", "r²SCAN+rVV10 points that relax a cluster (first steps chosen on PET-MAD-S v1.6.0, corrected to them), in the DFT code (131 atoms): 51 s on one H100.", "r²SCAN+rVV10 points that relax a cluster (first steps chosen on PET-OMat-S v1.0.0, corrected to them), in the DFT code, 2 runs (131 atoms): 26 to 45 s each on one H100.", "PBEsol points that relax a cluster, with the search for lower states (first steps chosen on PET-OMat-S v1.0.0, corrected to them), in the DFT code (131 atoms): 515 s on 16 vCPUs (AMD EPYC).", "rev-vdW-DF2 points that relax a cluster, with the search for lower states (first steps chosen on PET-OMat-S v1.0.0, corrected to them), in the DFT code (131 atoms): 1,342 s on 16 vCPUs (Intel Xeon).", "r²SCAN+rVV10 single points of a cluster lifted off its slab, with the search for lower states, in the DFT code, 2 runs (5 atoms): 99 to 157 s each on 8 vCPUs (AMD EPYC).", "PBEsol points that relax a cluster, with the search for lower states (first steps chosen on PET-MAD-S v1.6.0, corrected to them), in the DFT code (131 atoms): 1,398 s on 16 vCPUs (Intel Xeon).", "rev-vdW-DF2 points that relax a cluster, with the search for lower states (first steps chosen on PET-MAD-S v1.6.0, corrected to them), in the DFT code (131 atoms): 894 s on 16 vCPUs (AMD EPYC)."]}